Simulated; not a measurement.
{"material": "I4/mcm Mo₂B(101) on C2/c Ta₂O₅(100)", "family": "metals on semiconductors and insulators", "design": {"substrate": "Ta2O5", "film": "Mo2B", "fit": 1}, "method": "One abrupt interface between two stoichiometric slabs in vacuum, at 0 K, with the film strained to the substrate. Indices are on the axes of each space group's standard setting. Each crystal was relaxed beforehand in r²SCAN+rVV10 in VASP. The learned potential PET-MAD ranked its faces and endings, and with D3 chose the arrangement, and but for magnetic metals and some other magnets set the film's thinning and inner displacements and each slab's far face, which DFT holds as they are. r²SCAN+rVV10 in our DFT code (PAW, 480 eV, dipole correction) relaxed up to 6 Å on each side of the interface, and the same atoms of each slab alone, for up to three pairs of endings. The values are those of the pair with the highest work of separation less the cost of its two cuts, which is the potential's less what the bare slabs gain in DFT. Band edges are those of the unstrained bulk crystals in HSE06, plus any spin–orbit shift from r²SCAN in VASP, lined up by the atoms' potentials in each slab's middle, and followed to the interface along any field there.", "check_against_measurements": {"summary": "The barriers were compared with published measurements on 249 pairs, whatever face was measured and with a pair's two barriers related by its measured gap, and were 0.45 eV off for electrons and 0.53 for holes (root mean square), with the largest misses on wide gaps. Their differences between two substrates under one metal beat predicting none, though for electrons only narrowly without the gaps of over 5 eV, but those between two metals on one substrate didn't: they were 0.44 eV off against 0.38, though 70% of those measured at 0.2 eV or more had the right sign. The works were compared with those of 62 pairs, mostly from liquid drops on ceramics or glass and then raised by 28% (the median by which the solid metals' calculated surface energies exceed their liquids' measured surface tensions), and were 0.76 J/m² too high on average, most of all on nitrides, SiC and diamond, and their differences were worse than predicting none (1.04 against 0.54 J/m²). The dipole is unchecked. Where two metals' barriers were calculated to differ by 0.65 eV or more, the measured difference was typically a third of that, so a ranking of metals is the calculation's, and may not hold in real contacts. The 25 electron barriers that were calculated at 0.6 eV or less, with 1.5 eV or more for holes, were 0.5 eV too low on average. About a fifth of the library was added after this comparison: most of its magnets, ordered alloys and semimetals, every crystal of over 24 atoms, and those with Pr, Nd or a noble gas. Eleven electron barriers with those metals, seven of them Cr's, were then 0.77 eV off, or 0.43 without Cr on BN, which was 2.2 eV too low. Three more were stopped unfinished.", "properties": {"electron barrier": {"bar": "missed, with an error in a change of substrate of 0.63 eV, against a bar of 0.40 and 1.31 for predicting no change", "least_change_taken_as_resolved": "0.65 eV"}, "hole barrier": {"bar": "missed, with an error in a change of substrate of 0.80 eV, against a bar of 0.40 and 1.71 for predicting no change", "least_change_taken_as_resolved": "0.8 eV"}}, "failed": {"a barrier's change between two metals on one substrate": "an error of 0.44 eV, against a bar of 0.40 and 0.38 for predicting no change", "work of separation": "an error in a change of 1.04 J/m², against a bar of 0.45 and 0.54 for predicting no change"}}, "known_limit": "Against measurements of liquid metals on crystals with a gap, this method's works of separation did worse than predicting no change. They are those of ideal, clean faces, and can be many times the measured ones, above all on diamond, SiC and nitrides. Our DFT code often warns that a k-mesh, which is shifted off Γ, lacks the crystal's symmetry. For 107 bulk crystals with that warning, the HSE06 gaps were within 0.1 eV of VASP's. Its effect on the slabs is untested.", "warnings": ["This is the B form of Ta₂O₅, which is made under pressure, and not the form of usual films.", "Nothing tests whether the two crystals would react, or whether this interface could be grown. Other faces, endings or oxygen contents can give very different values."], "substrate": {"formula": "Ta2O5", "space_group": "C2/c", "lattice_lengths_A": [12.798, 4.838, 5.511], "face": "(100)", "cells_in_the_ending": 1, "outer_planes_before_relaxing": "O₂, Ta₂ at 0.8 Å, O₂ at 1.2 Å, O₂ at 2.5 Å", "hse06_gap_eV": 4.69, "r2scan_rvv10_gap_without_spin_orbit_coupling_eV": 3.68, "spin_orbit_coupling_included": true, "bare_ionisation_energy_eV": 8.85, "bare_electron_affinity_eV": 4.17}, "film": {"formula": "Mo2B", "space_group": "I4/mcm", "lattice_lengths_A": [5.533, 5.533, 4.753], "face": "(101)", "cells_in_the_ending": 1, "outer_planes_before_relaxing": "MoB, Mo at 0.6 Å, MoB at 1.9 Å, Mo at 2.4 Å", "note": "The lattice lengths are the unstrained crystal's, and the bare levels the strained film's.", "bare_work_function_eV": 4.11}, "fit": "4 cells of Mo₂B(101) on 3 of Ta₂O₅(100), with [010] along [001], in 80.0 Å² and 210 atoms; the film is strained by −0.4% and −0.5% in the plane and +0.4% along its normal", "values": {"electron_barrier_eV": 0.85, "hole_barrier_eV": 3.84, "work_of_separation_J_per_m2": 2.0, "shortest_distance_across_A": 2.04, "interface_dipole_eV": -0.91}, "standard_errors": {}, "definitions": {"electron_barrier_eV": "The substrate's conduction edge less the Fermi level.", "hole_barrier_eV": "The Fermi level less the substrate's valence edge.", "work_of_separation_J_per_m2": "The energy to part the interface into two relaxed slabs, with the film still strained.", "shortest_distance_across_A": "The shortest distance between an atom of the substrate and one of the film.", "interface_dipole_eV": "How far joining raises the film's levels against the substrate's, from where a common vacuum level puts them."}, "search": ["the learned potential PET-MAD, with D3's dispersion, relaxed 32 placings, and has a work of separation of 1.96 J/m² for this one", "Ta₂O₅ ends, before relaxing and in one cell of its face, in O₂, Ta₂ at 0.8 Å, O₂ at 1.2 Å, O₂ at 2.5 Å", "Mo₂B ends, before relaxing and in one cell of its face, in MoB, Mo at 0.6 Å, MoB at 1.9 Å, Mo at 2.4 Å"], "other_endings": [], "bonding": "shortest distance across 2.04 Å (Mo–O, the film's atom first); contacts within 1.17 times their covalent radii and 0.7 Å of both atoms' shortest: Mo–O 12.5 per nm² at 2.04–2.48 Å, B–Ta 2.5 per nm² at 2.35–2.96 Å", "structure": {"cell_A": [[0.0, 5.511, 0.0], [-14.513, 0.0, 0.0], [0.0, 0.0, 44.8]], "symbols": "O O Ta Ta O O O O O O Ta Ta O O O O Ta Ta O O O O O O Ta Ta O O O O Ta Ta O O O O O O Ta Ta O O O O Ta Ta O O O O O O Ta Ta O O O O Ta Ta O O O O O O Ta Ta O O O O Ta Ta O O O O O O Ta Ta O O O O Ta Ta O O O O O O Ta Ta O O O O Ta Ta O O O O O O Ta Ta O O O O Ta Ta O O O O O O Ta Ta O O Mo B Mo Mo B Mo Mo B Mo Mo B Mo Mo B Mo Mo B Mo Mo B Mo Mo B Mo Mo B Mo Mo B Mo Mo B Mo Mo B Mo Mo B Mo Mo B Mo Mo B Mo Mo B Mo Mo B Mo Mo B Mo Mo B Mo Mo B Mo Mo B Mo Mo B Mo Mo B Mo Mo B Mo Mo B Mo Mo B Mo Mo B Mo Mo B Mo", "substrate_atoms": 126, "positions_from_the_learned_potential_A": [[-9.54, 5.14, 7.21], [-4.99, 2.39, 7.21], [-8.6, 3.65, 8.02], [-5.92, 0.89, 8.02], [-7.41, 2.12, 8.03], [-7.12, 4.88, 8.03], [-5.33, 0.99, 9.82], [-9.18, 3.74, 9.82], [-6.98, 2.86, 11.15], [-7.54, 0.11, 11.16], [-6.03, 1.34, 11.55], [-8.48, 4.09, 11.55], [-5.19, 5.05, 12.36], [-9.33, 2.29, 12.36], [-6.91, 1.22, 13.47], [-7.6, 3.98, 13.47], [-6.07, 4.94, 14.28], [-8.44, 2.19, 14.28], [-5.11, 3.41, 14.67], [-9.4, 0.66, 14.67], [-7.72, 2.55, 16.02], [-6.8, 5.3, 16.02], [-9.4, 4.44, 17.36], [-5.11, 1.68, 17.36], [-8.44, 2.91, 17.75], [-6.07, 0.15, 17.75], [-7.6, 1.12, 18.56], [-6.91, 3.88, 18.56], [-9.33, 2.77, 19.67], [-5.17, 0.05, 19.7], [-8.51, 1.0, 20.57], [-6.04, 3.75, 20.42], [-7.52, 5.0, 20.9], [-7.01, 2.25, 20.92], [-5.34, 4.17, 22.21], [-9.13, 1.23, 22.37], [-7.5, 0.0, 24.25], [-7.38, 2.78, 23.89], [-6.14, 4.2, 23.9], [-8.74, 1.52, 24.28], [-4.85, 3.12, 24.91], [-9.98, 5.43, 24.93], [-4.7, 5.14, 7.21], [-0.15, 2.39, 7.21], [-3.76, 3.65, 8.02], [-1.08, 0.89, 8.02], [-2.57, 2.12, 8.03], [-2.28, 4.88, 8.03], [-0.5, 0.99, 9.82], [-4.35, 3.74, 9.82], [-2.14, 2.86, 11.15], [-2.7, 0.11, 11.16], [-1.19, 1.34, 11.55], [-3.64, 4.09, 11.55], [-0.35, 5.05, 12.36], [-4.49, 2.29, 12.36], [-2.07, 1.22, 13.47], [-2.77, 3.98, 13.47], [-1.23, 4.94, 14.28], [-3.61, 2.19, 14.28], [-0.27, 3.41, 14.67], [-4.56, 0.66, 14.67], [-2.88, 2.55, 16.02], [-1.96, 5.3, 16.02], [-4.56, 4.44, 17.36], [-0.27, 1.68, 17.36], [-3.61, 2.91, 17.75], [-1.23, 0.15, 17.75], [-2.77, 1.12, 18.56], [-2.07, 3.88, 18.56], [-4.5, 2.79, 19.7], [-0.34, 0.0, 19.7], [-3.6, 1.0, 20.45], [-1.15, 3.78, 20.67], [-2.69, 4.99, 20.9], [-2.13, 2.23, 20.86], [-0.72, 4.05, 22.49], [-4.14, 1.43, 22.31], [-2.4, 0.17, 24.54], [-2.38, 2.85, 24.35], [-1.01, 4.24, 24.55], [-3.76, 1.46, 24.15], [-14.19, 2.73, 24.97], [-5.18, 0.3, 24.67], [-14.38, 5.14, 7.21], [-9.82, 2.39, 7.21], [-13.44, 3.65, 8.02], [-10.76, 0.89, 8.02], [-12.24, 2.12, 8.03], [-11.96, 4.88, 8.03], [-10.17, 0.99, 9.82], [-14.02, 3.74, 9.82], [-11.81, 2.86, 11.15], [-12.37, 0.11, 11.16], [-10.87, 1.34, 11.55], [-13.32, 4.09, 11.55], [-10.02, 5.05, 12.36], [-14.17, 2.29, 12.36], [-11.75, 1.22, 13.47], [-12.44, 3.98, 13.47], [-10.91, 4.94, 14.28], [-13.28, 2.19, 14.28], [-9.95, 3.41, 14.67], [-14.24, 0.66, 14.67], [-12.55, 2.55, 16.02], [-11.63, 5.3, 16.02], [-14.24, 4.44, 17.36], [-9.95, 1.68, 17.36], [-13.28, 2.91, 17.75], [-10.91, 0.15, 17.75], [-12.44, 1.12, 18.56], [-11.75, 3.88, 18.56], [-14.14, 2.82, 19.7], [-10.03, 0.06, 19.68], [-13.31, 0.97, 20.36], [-10.89, 3.72, 20.36], [-12.36, 4.98, 20.9], [-11.8, 2.21, 20.9], [-9.94, 4.14, 22.02], [-14.24, 1.43, 22.02], [-11.77, 0.7, 23.32], [-12.45, 3.46, 23.3], [-10.93, 4.49, 23.52], [-13.29, 1.73, 23.55], [-10.2, 2.84, 24.42], [-14.1, 0.13, 24.44], [-4.19, 0.29, 37.59], [-2.61, 4.11, 37.28], [-4.89, 3.2, 37.15], [-2.74, 2.21, 35.96], [-1.39, 4.13, 35.76], [-3.45, 5.08, 35.33], [-4.79, 3.14, 34.15], [-6.89, 4.1, 33.78], [-1.85, 3.18, 33.56], [-3.28, 5.03, 32.34], [-5.43, 4.09, 32.05], [-3.95, 2.27, 31.75], [-1.76, 3.18, 30.53], [-3.97, 4.1, 30.32], [-6.07, 3.14, 29.94], [-3.78, 2.29, 28.8], [-2.27, 4.1, 28.3], [-4.48, 4.96, 28.15], [-5.89, 3.17, 26.85], [-1.05, 4.09, 26.9], [-3.1, 3.12, 26.39], [-7.82, 3.05, 37.59], [-6.24, 1.36, 37.28], [-8.51, 0.44, 37.15], [-6.36, 4.97, 35.96], [-5.02, 1.37, 35.76], [-7.08, 2.32, 35.33], [-8.42, 0.38, 34.15], [-10.52, 1.35, 33.78], [-5.48, 0.43, 33.56], [-6.91, 2.27, 32.34], [-9.06, 1.34, 32.05], [-7.58, 5.02, 31.75], [-5.39, 0.43, 30.52], [-7.58, 1.35, 30.29], [-9.68, 0.4, 29.95], [-7.39, 5.08, 28.76], [-5.87, 1.34, 28.29], [-8.08, 2.24, 28.1], [-9.58, 0.4, 26.91], [-4.57, 1.3, 26.95], [-6.64, 0.34, 26.27], [-11.45, 0.29, 37.59], [-9.87, 4.11, 37.28], [-12.14, 3.2, 37.15], [-9.99, 2.21, 35.96], [-8.64, 4.13, 35.76], [-10.71, 5.08, 35.33], [-12.05, 3.14, 34.15], [-14.15, 4.1, 33.78], [-9.1, 3.18, 33.56], [-10.53, 5.03, 32.34], [-12.69, 4.09, 32.05], [-11.21, 2.27, 31.75], [-9.0, 3.18, 30.53], [-11.19, 4.1, 30.27], [-13.32, 3.15, 29.96], [-11.04, 2.31, 28.74], [-9.5, 4.14, 28.41], [-11.81, 4.98, 28.12], [-13.35, 3.16, 26.89], [-8.14, 4.13, 26.87], [-10.18, 3.2, 26.44], [-0.56, 3.05, 37.59], [-13.5, 1.36, 37.28], [-1.26, 0.44, 37.15], [-13.62, 4.97, 35.96], [-12.27, 1.37, 35.76], [-14.34, 2.32, 35.33], [-1.16, 0.38, 34.15], [-3.26, 1.35, 33.78], [-12.73, 0.43, 33.56], [-14.16, 2.27, 32.34], [-1.8, 1.34, 32.05], [-0.32, 5.02, 31.75], [-12.63, 0.42, 30.52], [-0.32, 1.34, 30.3], [-2.45, 0.37, 29.96], [-0.19, 5.05, 28.78], [-13.14, 1.38, 28.39], [-0.9, 2.19, 28.17], [-2.36, 0.43, 26.8], [-11.92, 1.39, 26.88], [-13.95, 0.42, 26.47]], "relaxed_positions_A": [[-9.54, 5.14, 7.21], [-4.99, 2.39, 7.21], [-8.6, 3.65, 8.02], [-5.92, 0.89, 8.02], [-7.41, 2.12, 8.03], [-7.12, 4.88, 8.03], [-5.33, 0.99, 9.82], [-9.18, 3.74, 9.82], [-6.98, 2.86, 11.15], [-7.54, 0.11, 11.16], [-6.03, 1.34, 11.55], [-8.48, 4.09, 11.55], [-5.19, 5.05, 12.36], [-9.33, 2.29, 12.36], [-6.91, 1.22, 13.47], [-7.6, 3.98, 13.47], [-6.07, 4.94, 14.28], [-8.44, 2.19, 14.28], [-5.11, 3.41, 14.67], [-9.4, 0.66, 14.67], [-7.72, 2.55, 16.02], [-6.8, 5.3, 16.02], [-9.4, 4.44, 17.36], [-5.11, 1.68, 17.36], [-8.44, 2.91, 17.75], [-6.07, 0.15, 17.75], [-7.6, 1.12, 18.56], [-6.91, 3.88, 18.56], [-9.32, 2.78, 19.67], [-5.17, 0.06, 19.68], [-8.52, 1.03, 20.64], [-6.03, 3.77, 20.44], [-7.5, 5.02, 20.91], [-7.01, 2.27, 20.9], [-5.28, 4.17, 22.17], [-9.14, 1.22, 22.39], [-7.46, 0.05, 24.25], [-7.44, 2.84, 23.68], [-6.18, 4.18, 23.83], [-8.71, 1.56, 24.4], [-4.99, 3.05, 24.85], [-9.94, 5.54, 24.88], [-4.7, 5.14, 7.21], [-0.15, 2.39, 7.21], [-3.76, 3.65, 8.02], [-1.08, 0.89, 8.02], [-2.57, 2.12, 8.03], [-2.28, 4.88, 8.03], [-0.5, 0.99, 9.82], [-4.35, 3.74, 9.82], [-2.14, 2.86, 11.15], [-2.7, 0.11, 11.16], [-1.19, 1.34, 11.55], [-3.64, 4.09, 11.55], [-0.35, 5.05, 12.36], [-4.49, 2.29, 12.36], [-2.07, 1.22, 13.47], [-2.77, 3.98, 13.47], [-1.23, 4.94, 14.28], [-3.61, 2.19, 14.28], [-0.27, 3.41, 14.67], [-4.56, 0.66, 14.67], [-2.88, 2.55, 16.02], [-1.96, 5.3, 16.02], [-4.56, 4.44, 17.36], [-0.27, 1.68, 17.36], [-3.61, 2.91, 17.75], [-1.23, 0.15, 17.75], [-2.77, 1.12, 18.56], [-2.07, 3.88, 18.56], [-4.5, 2.79, 19.68], [-0.34, 0.02, 19.69], [-3.61, 1.03, 20.48], [-1.14, 3.8, 20.68], [-2.67, 5.01, 20.89], [-2.13, 2.25, 20.85], [-0.71, 4.07, 22.47], [-4.19, 1.45, 22.29], [-2.42, 0.24, 24.54], [-2.46, 2.9, 24.33], [-1.07, 4.28, 24.58], [-3.81, 1.47, 24.14], [-14.2, 2.87, 24.93], [-5.14, 0.22, 24.65], [-14.38, 5.14, 7.21], [-9.82, 2.39, 7.21], [-13.44, 3.65, 8.02], [-10.76, 0.89, 8.02], [-12.24, 2.12, 8.03], [-11.96, 4.88, 8.03], [-10.17, 0.99, 9.82], [-14.02, 3.74, 9.82], [-11.81, 2.86, 11.15], [-12.37, 0.11, 11.16], [-10.87, 1.34, 11.55], [-13.32, 4.09, 11.55], [-10.02, 5.05, 12.36], [-14.17, 2.29, 12.36], [-11.75, 1.22, 13.47], [-12.44, 3.98, 13.47], [-10.91, 4.94, 14.28], [-13.28, 2.19, 14.28], [-9.95, 3.41, 14.67], [-14.24, 0.66, 14.67], [-12.55, 2.55, 16.02], [-11.63, 5.3, 16.02], [-14.24, 4.44, 17.36], [-9.95, 1.68, 17.36], [-13.28, 2.91, 17.75], [-10.91, 0.15, 17.75], [-12.44, 1.12, 18.56], [-11.75, 3.88, 18.56], [-14.13, 2.83, 19.68], [-10.03, 0.07, 19.66], [-13.32, 1.0, 20.39], [-10.87, 3.74, 20.38], [-12.37, 4.99, 20.89], [-11.79, 2.22, 20.87], [-9.93, 4.16, 22.0], [-14.21, 1.48, 22.03], [-11.8, 0.72, 23.35], [-12.38, 3.46, 23.32], [-10.89, 4.55, 23.53], [-13.3, 1.78, 23.62], [-10.12, 2.95, 24.48], [-14.18, 0.21, 24.45], [-4.22, 0.23, 37.61], [-2.64, 4.05, 37.31], [-4.91, 3.14, 37.18], [-2.76, 2.15, 35.98], [-1.41, 4.07, 35.78], [-3.48, 5.02, 35.35], [-4.81, 3.08, 34.18], [-6.91, 4.04, 33.8], [-1.87, 3.13, 33.59], [-3.3, 4.97, 32.36], [-5.45, 4.03, 32.07], [-3.98, 2.21, 31.78], [-1.78, 3.12, 30.54], [-4.0, 4.04, 30.36], [-6.09, 3.08, 29.95], [-3.85, 2.25, 28.83], [-2.32, 4.04, 28.33], [-4.52, 4.91, 28.18], [-5.96, 3.14, 26.84], [-1.09, 4.09, 26.92], [-3.05, 3.07, 26.4], [-7.84, 2.99, 37.61], [-6.26, 1.3, 37.31], [-8.54, 0.38, 37.18], [-6.39, 4.91, 35.98], [-5.04, 1.31, 35.78], [-7.11, 2.27, 35.35], [-8.44, 0.33, 34.18], [-10.54, 1.29, 33.8], [-5.5, 0.37, 33.59], [-6.93, 2.21, 32.36], [-9.08, 1.28, 32.07], [-7.61, 4.96, 31.78], [-5.43, 0.38, 30.54], [-7.62, 1.29, 30.31], [-9.71, 0.32, 29.97], [-7.44, 5.03, 28.75], [-5.92, 1.29, 28.32], [-8.13, 2.18, 28.1], [-9.63, 0.34, 26.91], [-4.65, 1.28, 26.98], [-6.64, 0.29, 26.25], [-11.47, 0.23, 37.61], [-9.89, 4.05, 37.31], [-12.17, 3.14, 37.18], [-10.02, 2.15, 35.98], [-8.67, 4.07, 35.78], [-10.73, 5.02, 35.35], [-12.07, 3.08, 34.18], [-14.17, 4.04, 33.8], [-9.13, 3.13, 33.59], [-10.56, 4.97, 32.36], [-12.71, 4.03, 32.07], [-11.23, 2.21, 31.78], [-9.02, 3.12, 30.53], [-11.22, 4.03, 30.3], [-13.35, 3.08, 29.98], [-11.1, 2.23, 28.78], [-9.54, 4.06, 28.42], [-11.83, 4.89, 28.12], [-13.34, 3.08, 26.91], [-8.21, 4.09, 26.89], [-10.3, 3.09, 26.51], [-0.59, 2.99, 37.61], [-13.52, 1.3, 37.31], [-1.28, 0.38, 37.18], [-13.65, 4.91, 35.98], [-12.3, 1.31, 35.78], [-14.36, 2.27, 35.35], [-1.19, 0.33, 34.18], [-3.29, 1.29, 33.8], [-12.76, 0.37, 33.59], [-14.19, 2.21, 32.36], [-1.83, 1.28, 32.07], [-0.35, 4.96, 31.78], [-12.66, 0.35, 30.54], [-0.35, 1.28, 30.33], [-2.47, 0.32, 29.98], [-0.24, 4.99, 28.8], [-13.18, 1.29, 28.38], [-0.93, 2.14, 28.17], [-2.42, 0.44, 26.88], [-11.92, 1.31, 26.86], [-13.96, 0.28, 26.48]], "largest_force_eV_per_A": 0.049}, "run_times": ["structure search with the learned potential PET-MAD and D3 (210 atoms): 534 s on 16 vCPUs (AMD EPYC).", "r²SCAN+rVV10 potentials and edges of a bulk crystal in our DFT code (14 atoms): 9 s on 16 vCPUs (Intel Xeon).", "HSE06 band edges of a bulk crystal in our DFT code (14 atoms): 10 s on 16 vCPUs (AMD EPYC).", "r²SCAN+rVV10 relaxation of a slab in our DFT code, 3 runs (84 to 210 atoms): 80 to 1,556 s each on 16 vCPUs (AMD EPYC, Intel Xeon).", "r²SCAN+rVV10 single point of a slab in our DFT code, 3 runs (84 to 210 atoms): 49 to 328 s each on 16 vCPUs (AMD EPYC, Intel Xeon)."]}